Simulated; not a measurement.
{"series": "Core-level shifts of As in α-Al₂O₃", "what_changes": "its site, its partner and the charge", "about": "These values are gathered from the members' own records, and the series may have further members that aren't given here. A pair of members is compared in the methods that have both. The methods disagree on it if two put it in opposite orders, each by more than any stated margin, and it's otherwise too close to tell if one is within that margin. Signs are counted likewise. A percentage is null where the mean size is within the margin. Agreement between methods doesn't show that they're right.", "quantities": [{"quantity": "its As 3d shift, against the line of As_Al(+2) in the same crystal, in eV", "methods_and_checks": ["Each is a ΔSCF shift in VASP, with a whole core hole, on r²SCAN's structure in a cell of 190 sites, and is positive for a higher binding energy. A small v is a vacancy. This method missed its lab check: r²SCAN's shifts of hosts' atoms were a mean 56% off those measured for the same bonds at surfaces, at interfaces and in films, mostly too large at charged defects and too small at neutral ones, and its shifts of guests were 89% off. That of Si–H in silicon had the wrong sign, and no metal's line was checked. This PAW file for As freezes the shallow 3d shell that holds the hole, which can put its shifts off, above all beside O or F. "], "members": [{"member": "As_Al(-2)", "note": "The As has 3 O at 2.00 Å.", "r²SCAN": -6.33, "HSE06": -6.22, "PBEsol": -5.92}, {"member": "As_Al(0)", "note": "The As has 6 O at 2.03 to 2.14 Å.", "r²SCAN": -2.76, "HSE06": -2.52, "PBEsol": -2.57}, {"member": "As_O(+1)", "note": "The As has 1 O at 1.98 Å and 3 Al at 2.21 to 2.27 Å.", "r²SCAN": -5.3, "HSE06": -5.22, "PBEsol": -4.85}, {"member": "As_O(-1)", "note": "The As has 4 Al at 2.13 to 2.21 Å.", "r²SCAN": -9.04, "HSE06": -9.04, "PBEsol": -8.32}], "agreement": {"margin": 0.1, "all methods": {"on_each_member's_sign": {"agree": 4, "disagree": 0}, "on_each_pair's_order": {"agree": 6, "disagree": 0}}, "HSE06 against r²SCAN": {"on_each_member's_sign": {"agree": 4, "disagree": 0}, "on_each_pair's_order": {"agree": 6, "disagree": 0}, "mean_difference": 0.108, "mean_absolute_difference_as_percent_of_the_mean_size": 1.8, "mean_absolute_difference_in_changes_between_members_as_percent_of_their_mean_size": 3.8}, "PBEsol against r²SCAN": {"on_each_member's_sign": {"agree": 4, "disagree": 0}, "on_each_pair's_order": {"agree": 6, "disagree": 0}, "mean_difference": 0.442, "mean_absolute_difference_as_percent_of_the_mean_size": 7.6, "mean_absolute_difference_in_changes_between_members_as_percent_of_their_mean_size": 8.2}}}]}